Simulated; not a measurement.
{"material": "amorphous Sb₁₄Ge₁₂Se₅₉.₂S₁₄.₈", "family": "chalcogenide glasses", "design": {"Ge": 12, "As": 0, "Sb": 14, "Si": 0, "Ga": 0, "chalcogens": {"Se": 80, "S": 20}}, "nominal_atomic_percent": {"Sb": 14, "Ge": 12, "Se": 59.2, "S": 14.8}, "method": "One small cell of this glass. Two learned potentials were used, both NEPs fitted to r²SCAN-D3. The second is the first, fitted further with 1,739 structures of Sb with S, Se or Te. The second quenched this cell from the melt, at the density of its own larger glasses. The first's quench, which is also among the runs, only gave the glass's own record its density. r²SCAN-D3 in the DFT code relaxed the atoms without spin, with the volume held, and HSE06 was run on the result. A gap lies between a cell's highest filled and lowest empty levels at Γ. The gap without tail states leaves about four orbitals per hundred atoms out of each band. The formation energy is from the elements' crystals, with no correction. The quench is many orders of magnitude faster than any real melt's, and the glass has no hydrogen or pores, so a deposited film may be denser or lighter. This composition may crystallise or unmix when it is really melted. The potentials' structures are approximate, which can leave the gaps a little too narrow, and the second's haven't been compared with measurements.", "check_against_measurements": "None of these values has been checked against measurements.", "atoms_in_the_cell": {"Ge": 10, "S": 12, "Sb": 12, "Se": 49}, "shows_crystalline_order": false, "formation_energy_ev_per_atom": -0.117, "r2scan_gap_ev": null, "r2scan_gap_without_tail_states_ev": 1.796, "hse06_gap_ev": null, "hse06_gap_without_tail_states_ev": 2.353, "relaxation": {"converged": true, "largest_force_left_ev_per_angstrom": 0.034}, "structure_from_the_learned_potential": {"cubic_cell_side_angstrom": 13.782, "positions_angstrom": {"Ge": [[11.621, 11.829, 6.383], [2.951, 8.741, 4.535], [0.187, 7.696, 4.883], [10.84, 3.528, 2.608], [0.652, 0.928, 13.381], [11.922, 9.855, 13.218], [4.0, 11.647, 2.77], [11.338, 6.851, 3.701], [7.64, 2.043, 8.771], [4.412, 8.491, 1.455]], "S": [[11.826, 0.246, 8.94], [11.475, 4.278, 0.592], [11.484, 7.875, 0.42], [3.946, 7.199, 3.216], [12.726, 6.053, 9.181], [13.346, 0.862, 1.521], [0.949, 9.524, 3.834], [8.114, 13.67, 9.035], [1.577, 13.315, 9.606], [1.14, 3.18, 8.992], [3.103, 10.289, 1.23], [1.014, 3.044, 12.758]], "Sb": [[1.318, 3.677, 6.545], [2.383, 12.086, 7.663], [11.65, 13.208, 0.374], [8.497, 11.689, 4.127], [11.501, 2.681, 9.994], [5.883, 7.111, 10.051], [11.374, 10.882, 9.952], [6.707, 12.302, 7.499], [1.712, 11.761, 11.495], [3.637, 0.909, 4.848], [9.267, 3.541, 13.489], [9.185, 7.886, 11.303]], "Se": [[9.947, 10.982, 12.62], [5.991, 12.733, 1.958], [9.525, 10.683, 6.32], [6.502, 2.971, 10.697], [3.831, 7.285, 13.273], [12.443, 11.787, 4.178], [11.807, 7.857, 5.808], [4.506, 13.552, 8.106], [2.676, 13.491, 13.199], [5.57, 5.725, 13.403], [8.103, 5.782, 10.182], [10.598, 13.119, 3.426], [1.433, 3.97, 0.926], [5.069, 4.462, 7.688], [9.214, 1.969, 1.807], [12.525, 3.849, 5.981], [12.861, 13.717, 11.874], [6.068, 11.942, 13.52], [2.275, 4.795, 9.928], [0.958, 6.75, 9.726], [12.58, 2.599, 3.988], [10.451, 8.557, 2.234], [1.378, 1.11, 6.104], [13.005, 9.267, 11.202], [6.298, 2.621, 6.835], [5.742, 6.206, 6.236], [9.694, 5.162, 3.925], [2.039, 7.448, 6.349], [6.331, 8.009, 7.595], [13.533, 6.126, 3.145], [11.335, 0.381, 6.814], [11.767, 5.363, 11.031], [4.462, 10.562, 4.876], [7.265, 13.637, 5.325], [3.136, 9.87, 8.882], [3.452, 3.3, 3.764], [5.471, 1.063, 11.551], [9.898, 1.678, 11.798], [7.27, 13.755, 12.663], [13.104, 10.712, 7.82], [10.028, 8.87, 9.042], [7.39, 6.762, 0.698], [9.601, 3.32, 8.313], [6.742, 8.95, 1.373], [6.945, 9.195, 11.142], [3.505, 2.965, 1.446], [13.231, 11.179, 0.831], [4.073, 10.769, 10.853], [2.377, 13.335, 3.043]]}}, "structure_relaxed_by_dft": {"cubic_cell_side_angstrom": 13.782, "positions_angstrom": {"Ge": [[11.818, 11.71, 6.585], [2.991, 8.776, 4.327], [0.237, 7.879, 4.886], [10.574, 3.543, 2.853], [0.62, 0.871, 13.279], [12.041, 9.713, 13.374], [4.43, 11.646, 2.677], [11.374, 6.773, 3.881], [7.497, 2.115, 8.753], [4.679, 8.375, 1.354]], "S": [[11.584, 0.002, 9.251], [11.271, 4.316, 0.878], [11.667, 7.683, 0.438], [3.519, 7.196, 2.865], [12.032, 5.395, 9.03], [13.357, 0.881, 1.44], [1.01, 9.712, 3.836], [7.775, 13.728, 9.186], [1.465, 13.471, 9.556], [1.258, 3.182, 8.648], [3.752, 10.379, 0.965], [0.849, 2.966, 12.482]], "Sb": [[1.113, 3.644, 6.219], [2.3, 12.317, 7.588], [11.642, 13.11, 0.41], [8.586, 11.157, 4.637], [11.308, 2.6, 10.342], [6.114, 7.655, 9.438], [11.512, 10.515, 10.042], [6.314, 12.303, 7.828], [1.88, 11.86, 11.385], [3.774, 1.097, 4.522], [9.107, 3.552, 13.669], [9.113, 7.953, 11.449]], "Se": [[10.081, 10.782, 12.62], [6.575, 12.715, 2.251], [9.618, 10.832, 7.037], [6.129, 3.163, 10.427], [4.49, 7.097, 13.146], [12.291, 11.702, 4.277], [11.87, 8.028, 5.852], [4.368, 0.154, 7.704], [2.708, 13.546, 13.194], [5.813, 5.458, 0.412], [7.766, 5.964, 10.419], [10.344, 12.929, 3.818], [1.134, 4.052, 0.565], [5.246, 4.505, 7.087], [8.783, 2.171, 2.088], [12.308, 3.233, 6.186], [12.91, 13.413, 11.912], [6.816, 12.897, 13.709], [1.89, 5.116, 9.434], [0.065, 6.536, 8.778], [12.33, 2.367, 3.981], [10.548, 8.333, 2.235], [1.405, 1.162, 5.596], [13.231, 9.136, 11.413], [6.692, 2.692, 6.532], [5.849, 6.443, 5.912], [9.671, 5.194, 4.295], [2.206, 7.494, 6.183], [7.426, 7.719, 7.119], [13.574, 6.093, 3.347], [10.955, 0.13, 7.23], [11.449, 5.232, 11.195], [4.741, 10.336, 4.694], [7.043, 13.083, 5.388], [3.359, 10.208, 8.804], [3.69, 3.499, 3.272], [4.882, 1.496, 11.504], [9.795, 1.548, 12.16], [6.06, 1.378, 13.531], [13.312, 10.514, 7.907], [10.332, 8.383, 9.159], [7.777, 6.739, 0.63], [9.593, 3.171, 8.457], [6.957, 8.417, 2.104], [7.197, 9.592, 10.755], [3.376, 3.247, 1.001], [13.183, 11.118, 1.073], [4.332, 11.25, 10.676], [2.646, 13.164, 2.94]]}}, "notes_on_the_results": {"why_null": "Values of r2scan_gap_ev and hse06_gap_ev that aren't known to be sound are left out."}, "run_times": ["the first learned potential's quench at 0.5 K/ps in LAMMPS, 4 melts to a run, 4 runs (399 to 400 atoms): 5,965 to 6,390 s each on 4 vCPUs (AMD EPYC).", "the second learned potential's quench at 0.5 K/ps in LAMMPS, 16 melts to a run: 10,046 s on 16 vCPUs (AMD EPYC).", "the second learned potential's quench of small cells in LAMMPS, 6 cells to a run: 103 s on 8 vCPUs (AMD EPYC).", "r²SCAN-D3 relaxation of the atoms in the DFT code, 6 cells to a run: 506 s on 16 vCPUs (Intel Xeon).", "HSE06 single point, 6 cells to a run: 271 s on 16 vCPUs (Intel Xeon).", "r²SCAN-D3 single point, 6 cells to a run: 100 s on 16 vCPUs (Intel Xeon)."]}